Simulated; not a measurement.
{"formula": "CsTlTiO3", "space_group": "Cmcm", "property": "Bader charges", "method": {"name": "r²SCAN, with Bader's analysis of the density", "program": "our DFT code", "known_error": "In our tests on over 100 crystals, our DFT code's and VASP's mean charges of an element differed by 0.01 e in the median, and by about 0.3 e at most, in perchlorates, where our DFT code's match a calculation with all the electrons."}, "notes": ["A Bader charge is not an oxidation state: in a salt it's usually smaller, and in an alloy it also counts how the atoms share the space.", "Our own script averages the atoms' charges, and gives any maximum of the density on a bond between two like atoms of a non-metal or metalloid to those atoms.", "The values leave out spin–orbit coupling.", "The remaining notes are on the crystal's structure and ground state.", "In a wide-gap oxide of Ti, V, Nb, Ta, Mo or W, the gap in r²SCAN is typically 0 to 15% below the measured edge of absorption, by our tests."], "values": {"mean_charges_e": {"Cs": 0.83, "Tl": 0.69, "Ti": 2.23, "O": -1.25}, "mean_basin_volumes_Å3": {"Cs": 35.0, "Tl": 29.1, "Ti": 7.9, "O": 16.5}}, "structure": {"cell": {"a": 5.77, "b": 15.424, "c": 5.459}, "sites": [["Cs", "4c", 0, 0.2448, 0.25], ["Tl", "4c", 0, 0.5852, 0.25], ["Ti", "4c", 0, 0.9579, 0.25], ["O", "4c", 0, 0.8452, 0.25], ["O", "8e", 0.2179, 0, 0]], "relaxed_in": "r²SCAN", "starting_structure": "a guess, made by putting other elements into another crystal's structure, and relaxing or resizing it with learned potentials"}, "ground_state": {"method": "r²SCAN", "program": "our DFT code", "energy_above_hull_meV_per_atom": 2, "magnetic_order": "none"}, "run_times": {"this_property": ["Our DFT code, r²SCAN single point with Bader charges (12 atoms, 160 k-points): 38 s on 4 vCPUs (Intel Xeon)."]}}